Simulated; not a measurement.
{"formula": "Hf4AlBi2", "space_group": "I4/mcm", "property": "orbital make-up of the electronic states", "method": {"name": "r²SCAN, with Löwdin's projections of the states", "program": "our DFT code", "known_error": "In our tests on 61 crystals, our DFT code and VASP agreed within 0.05 eV on a centre and 1 point on a share nine times in ten, but another choice of orbitals often changes a share by 10 to 60% of itself, and typically moves a centre by 0.1 eV, or by 0.3 for an early metal's d and 0.7 for a metal's p."}, "notes": ["Our DFT code projects the states on free atoms' orbitals, made orthogonal by Löwdin's method, and our own script averages over energy, so counts and shares are approximate.", "A shell's centre is the mean energy of the middle 80% of its filled states, over all its element's atoms, and its marks are the means around their 10% and 90% points. Its count includes its share of the bonds, so a formally empty shell has one too.", "Energies are from the Fermi level, and states are counted down to −17 eV. A shell may have gaps between its marks, so its centre is a mean and needn't be a level. Weight in a distant band can pull a mark far out, and the centre too.", "Densities of states are of both spins, and are converged to about 5%, except beside narrow peaks and in dips. Those at the Fermi level are averaged over about 0.1 eV, so beside a steep edge they take in its tail.", "The rest of the states lies in shells that aren't named, such as most elements' outer s, or in no orbital, as between the atoms. Most metals' empty p shells aren't projected on, so their neighbours' counts and shares take in part of that weight.", "These states are calculated without spin–orbit coupling, which would split Bi 6p and Hf 5d."], "caution": "The crystal's structure or ground state is in some doubt; see the notes after the results.", "structure": {"cell": {"a": 11.053, "c": 5.315}, "sites": [["Hf", "16k", 0.0856, 0.2056, 0], ["Al", "4a", 0, 0, 0.25], ["Bi", "8h", 0.1391, 0.6391, 0]], "relaxed_in": "r²SCAN", "starting_structure": "a guess, made by putting other elements into another crystal's structure, and relaxing or resizing it with learned potentials"}, "values": {"filled_shells": {"Hf 5d": {"electrons_per_atom": 3.1, "centre_eV": -1.83, "lower_mark_eV": -5.5, "upper_mark_eV": -0.3}, "Al 3p": {"electrons_per_atom": 2.4, "centre_eV": -2.9, "lower_mark_eV": -6.1, "upper_mark_eV": -1.1}, "Bi 6s": {"electrons_per_atom": 1.6, "centre_eV": -11.35, "lower_mark_eV": -12.0, "upper_mark_eV": -8.1}, "Bi 6p": {"electrons_per_atom": 3.5, "centre_eV": -3.02, "lower_mark_eV": -5.0, "upper_mark_eV": -1.2}}, "states_at_the_fermi_level_per_eV_per_atom": 0.65, "mean_states_per_eV_per_atom_in_ranges_from_the_fermi_level": {"−1.5 to 0 eV": 0.76, "−0.3 to 0 eV": 0.8, "0 to 0.3 eV": 0.76, "0 to 1.5 eV": 0.56}, "shares_at_the_fermi_level_percent": {"Hf 5d": 82, "Bi 6p": 9, "Al 3p": 2, "Bi 6s": 1, "the rest": 7}, "states_at_the_fermi_level_per_eV_per_atom_of_its_element": {"Hf 5d": 0.92, "Al 3p": 0.082, "Bi 6s": 0.016, "Bi 6p": 0.2}}, "ground_state": {"method": "r²SCAN", "program": "our DFT code", "energy_above_hull_meV_per_atom": 12, "magnetic_order": "ferromagnetic", "kind_of_order_is_decided_in_this_method": false}, "notes_on_the_results": {"notes": ["Within 1.5 eV of the Fermi level the density of states, per eV and atom and averaged over about 0.1 eV, is highest (0.86) at −0.25 eV. Within 1.5 eV of the Fermi level it is lowest (0.40) at +0.85 eV.", "The remaining notes are on the crystal's structure and ground state.", "The magnetic order is undecided, since the lowest states are too close to rank with confidence. DFT often gives a metal weak moments that the real one lacks, so this one's may not be real."]}, "run_times": {"this_property": ["Our DFT code, r²SCAN single point with density of states (14 atoms, 8×8×8 k-mesh, 14×14×14 k-mesh for the density of states, spin-polarised): 3.4 min on 16 vCPUs (AMD EPYC)."]}}